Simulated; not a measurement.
{"formula": "Cu4Ga3AlSe8", "space_group": "P1", "property": "Raman spectrum", "method": {"name": "harmonic modes at Γ, from force constants, Born charges and Raman tensors by perturbation theory in r²SCAN, with Placzek's formula for a powder's areas at 532 nm and 300 K, off resonance", "program": "The DFT code, with our own scripts for the modes, their symmetries and their areas", "known_error": "In our tests on 40 insulators, half of 110 measured Raman lines were met within 1.4%, and nine in ten within 7%; the line of largest area was the one that is measured strongest in 8 of 10 crystals (whose spectra we took from memory), and no efficiency was set against a measured one."}, "notes": ["Strongest means of largest area. Widths aren't calculated, and a narrow line may stand taller.", "Only a few kinds of bond are examined in naming a mode's motion, so it may also stretch others.", "Copper's filled 3d levels lie too high in r²SCAN, which often makes the gap far too narrow, so the electrons' response may be several times too large.", "Stability away from Γ wasn't calculated.", "The remaining notes are on the crystal's structure and ground state.", "r²SCAN puts Cu's and Ag's filled d levels too high, so such a compound's gap is typically 0.6 to 1.1 eV too narrow, and can close."], "caution": "Some of these results are doubtful; see the notes after them.", "structure": {"cell": {"a": 5.605, "b": 6.813, "c": 10.452, "alpha": 89.42, "beta": 74.45, "gamma": 65.71}, "sites": [["Cu", "1a", 0, 0, 0], ["Cu", "1a", 0.1232, 0.1251, 0.6245], ["Cu", "1a", 0.4986, 0.4992, 0.4999], ["Cu", "1a", 0.6257, 0.624, 0.1252], ["Ga", "1a", 0.3736, 0.3749, 0.8749], ["Ga", "1a", 0.7487, 0.7499, 0.7501], ["Ga", "1a", 0.8751, 0.8743, 0.3748], ["Al", "1a", 0.2499, 0.2493, 0.2497], ["Se", "1a", 0.0655, 0.812, 0.5624], ["Se", "1a", 0.1893, 0.9377, 0.1865], ["Se", "1a", 0.3076, 0.0626, 0.812], ["Se", "1a", 0.435, 0.1882, 0.4369], ["Se", "1a", 0.5621, 0.3117, 0.0637], ["Se", "1a", 0.688, 0.4356, 0.6857], ["Se", "1a", 0.8131, 0.5594, 0.3124], ["Se", "1a", 0.9346, 0.6895, 0.9395]], "relaxed_in": "r²SCAN", "starting_structure": "a guess, made by putting other elements into another crystal's structure, and relaxing or resizing it with learned potentials"}, "values": {"lines_allowed_by_symmetry": 45, "strongest_line_cm-1": 183, "strongest_line_percent_of_area": 60, "strongest_line_efficiency_1e-9_per_cm_per_sr": 11000, "total_efficiency_1e-9_per_cm_per_sr": 19000, "lines": [{"frequency_cm-1": 58, "symmetry": "A", "area_percent_of_strongest": "<1", "kinetic_energy_and_motion": "Se 45%, Cu 39%"}, {"frequency_cm-1": 59, "symmetry": "A", "area_percent_of_strongest": "<1", "kinetic_energy_and_motion": "Cu 46%, Se 45%"}, {"frequency_cm-1": 65, "symmetry": "A", "area_percent_of_strongest": 2, "kinetic_energy_and_motion": "Cu 55%, Se 37%"}, {"frequency_cm-1": 65, "symmetry": "A", "area_percent_of_strongest": 2, "kinetic_energy_and_motion": "Cu 55%, Se 37%"}, {"frequency_cm-1": 68, "symmetry": "A", "area_percent_of_strongest": "<1", "kinetic_energy_and_motion": "Cu 60%, Se 36%"}, {"frequency_cm-1": 73, "symmetry": "A", "area_percent_of_strongest": "<1", "kinetic_energy_and_motion": "Se 44%, Cu 28%, Ga 25%"}, {"frequency_cm-1": 76, "symmetry": "A", "area_percent_of_strongest": "<1", "kinetic_energy_and_motion": "Cu 44%, Se 38%, Ga 17%"}, {"frequency_cm-1": 84, "symmetry": "A", "area_percent_of_strongest": "<1", "kinetic_energy_and_motion": "Se 34%, Cu 33%, Ga 33%"}, {"frequency_cm-1": 86, "symmetry": "A", "area_percent_of_strongest": "<1", "kinetic_energy_and_motion": "Se 38%, Cu 30%, Ga 29%"}, {"frequency_cm-1": 93, "symmetry": "A", "area_percent_of_strongest": 1, "kinetic_energy_and_motion": "Cu 51%, Se 29%, Ga 19%"}, {"frequency_cm-1": 96, "symmetry": "A", "area_percent_of_strongest": "<1", "kinetic_energy_and_motion": "Se 35%, Ga 34%, Cu 31%"}, {"frequency_cm-1": 97, "symmetry": "A", "area_percent_of_strongest": "<1", "kinetic_energy_and_motion": "Cu 39%, Se 35%, Ga 23%"}, {"frequency_cm-1": 101, "symmetry": "A", "area_percent_of_strongest": "<1", "kinetic_energy_and_motion": "Se 42%, Cu 27%, Ga 24%"}, {"frequency_cm-1": 102, "symmetry": "A", "area_percent_of_strongest": 1, "kinetic_energy_and_motion": "Se 44%, Cu 24%, Ga 24%"}, {"frequency_cm-1": 123, "symmetry": "A", "area_percent_of_strongest": "<1", "kinetic_energy_and_motion": "Cu 44%, Se 38%, Ga 17%"}, {"frequency_cm-1": 127, "symmetry": "A", "area_percent_of_strongest": "<1", "kinetic_energy_and_motion": "Se 62%, Ga 17%, Cu 15%"}, {"frequency_cm-1": 153, "symmetry": "A", "area_percent_of_strongest": "<1", "kinetic_energy_and_motion": "Se 43%, Cu 38%, Ga 18%; stretches Cu–Se"}, {"frequency_cm-1": 154, "symmetry": "A", "area_percent_of_strongest": 2, "kinetic_energy_and_motion": "Cu 60%, Se 22%, Ga 17%; stretches Cu–Se"}, {"frequency_cm-1": 156, "symmetry": "A", "area_percent_of_strongest": 3, "kinetic_energy_and_motion": "Cu 56%, Se 31%; stretches Cu–Se"}, {"frequency_cm-1": 158, "symmetry": "A", "area_percent_of_strongest": 2, "kinetic_energy_and_motion": "Cu 52%, Se 34%; stretches Cu–Se"}, {"frequency_cm-1": 177, "symmetry": "A", "area_percent_of_strongest": 3, "kinetic_energy_and_motion": "Se 41%, Cu 39%, Ga 18%; stretches Cu–Se"}, {"frequency_cm-1": 179, "symmetry": "A", "area_percent_of_strongest": "<1", "kinetic_energy_and_motion": "Se 66%, Cu 32%; stretches Cu–Se"}, {"frequency_cm-1": 179, "symmetry": "A", "area_percent_of_strongest": 9, "kinetic_energy_and_motion": "Se 99%; stretches Cu–Se"}, {"frequency_cm-1": 183, "symmetry": "A", "area_percent_of_strongest": 100, "kinetic_energy_and_motion": "Se 99%"}, {"frequency_cm-1": 186, "symmetry": "A", "area_percent_of_strongest": 2, "kinetic_energy_and_motion": "Se 75%, Cu 23%; stretches Cu–Se"}, {"frequency_cm-1": 189, "symmetry": "A", "area_percent_of_strongest": 1, "kinetic_energy_and_motion": "Se 72%, Cu 26%; stretches Cu–Se"}, {"frequency_cm-1": 190, "symmetry": "A", "area_percent_of_strongest": 6, "kinetic_energy_and_motion": "Se 65%, Cu 32%; stretches Cu–Se"}, {"frequency_cm-1": 191, "symmetry": "A", "area_percent_of_strongest": 5, "kinetic_energy_and_motion": "Se 66%, Cu 31%; stretches Cu–Se"}, {"frequency_cm-1": 191, "symmetry": "A", "area_percent_of_strongest": 6, "kinetic_energy_and_motion": "Se 64%, Cu 35%; stretches Cu–Se"}, {"frequency_cm-1": 193, "symmetry": "A", "area_percent_of_strongest": 4, "kinetic_energy_and_motion": "Se 63%, Cu 33%; stretches Cu–Se"}, {"frequency_cm-1": 196, "symmetry": "A", "area_percent_of_strongest": 3, "kinetic_energy_and_motion": "Se 71%, Cu 27%; stretches Cu–Se"}, {"frequency_cm-1": 197, "symmetry": "A", "area_percent_of_strongest": 1, "kinetic_energy_and_motion": "Se 80%, Cu 19%; stretches Cu–Se"}, {"frequency_cm-1": 205, "symmetry": "A", "area_percent_of_strongest": "<1", "kinetic_energy_and_motion": "Se 98%"}, {"frequency_cm-1": 235, "symmetry": "A", "area_percent_of_strongest": "<1", "kinetic_energy_and_motion": "Se 52%, Ga 48%"}, {"frequency_cm-1": 238, "symmetry": "A", "area_percent_of_strongest": "<1", "kinetic_energy_and_motion": "Se 51%, Ga 48%"}, {"frequency_cm-1": 238, "symmetry": "A", "area_percent_of_strongest": "<1", "kinetic_energy_and_motion": "Se 51%, Ga 49%"}, {"frequency_cm-1": 239, "symmetry": "A", "area_percent_of_strongest": 1, "kinetic_energy_and_motion": "Se 52%, Ga 48%"}, {"frequency_cm-1": 241, "symmetry": "A", "area_percent_of_strongest": "<1", "kinetic_energy_and_motion": "Se 53%, Ga 47%"}, {"frequency_cm-1": 244, "symmetry": "A", "area_percent_of_strongest": "<1", "kinetic_energy_and_motion": "Ga 51%, Se 49%"}, {"frequency_cm-1": 245, "symmetry": "A", "area_percent_of_strongest": "<1", "kinetic_energy_and_motion": "Ga 53%, Se 46%"}, {"frequency_cm-1": 249, "symmetry": "A", "area_percent_of_strongest": "<1", "kinetic_energy_and_motion": "Se 50%, Ga 49%"}, {"frequency_cm-1": 254, "symmetry": "A", "area_percent_of_strongest": "<1", "kinetic_energy_and_motion": "Ga 56%, Se 43%"}, {"frequency_cm-1": 344, "symmetry": "A", "area_percent_of_strongest": "<1", "kinetic_energy_and_motion": "Al 81%, Se 18%; stretches Al–Se"}, {"frequency_cm-1": 351, "symmetry": "A", "area_percent_of_strongest": "<1", "kinetic_energy_and_motion": "Al 80%, Se 19%; stretches Al–Se"}, {"frequency_cm-1": 355, "symmetry": "A", "area_percent_of_strongest": "<1", "kinetic_energy_and_motion": "Al 80%, Se 18%; stretches Al–Se"}], "optical_modes_by_where_symmetry_allows_them": {"Raman and infrared": "45A"}, "mean_electronic_permittivity": 8.77}, "ground_state": {"method": "r²SCAN", "program": "dft", "energy_above_hull_meV_per_atom": 1, "magnetic_order": "none"}, "notes_on_the_results": {"notes": ["In the vibration at 183 cm⁻¹, with the largest move of an atom taken as 0.1 Å, the first-order changes of length include 0.00 to +0.09 Å for Cu–Se (2.40 to 2.42 Å long), −0.03 Å for Al–Se (2.41 Å long) and −0.06 to −0.04 Å for Ga–Se (2.43 Å long).", "For the three strongest lines, the sites with at least 15% of the kinetic energy are: Se1 (17%) in the A line at 183 cm⁻¹; Se2 (16%) and Se7 (15%) in the A line at 179 cm⁻¹; Se8 (20%) in the A line at 191 cm⁻¹. An element's sites are numbered in the structure's order.", "With a least direct gap of only 0.77 eV in r²SCAN, the Raman strengths are rough, and in our test a gap of 1.2 eV gave ZnO the wrong strongest line. They grow fast as a gap narrows, so any error in the gap shows in them, and a laser of 2.33 eV that is near the real gap, or above it, gives other strengths, by resonance.", "Polar modes are given at their transverse frequencies, with only the Raman area that is scattered within about 15 cm⁻¹ of those. Their longitudinal and oblique waves scatter at other frequencies, up to 363 cm⁻¹, and are left out of the lines, the total and the shares."]}, "run_times": {"this_property": ["r²SCAN DFPT Γ-point phonons, permittivity and Born charges with their ground state (16 atoms, 126 k-points, further k-points of its own for the field's response): 11 min on 16 vCPUs (AMD EPYC).", "r²SCAN DFPT Raman tensors and χ⁽²⁾ with their ground state (16 atoms, 48 k-points, 192-point k-mesh for the density and further k-points of its own for the field's response): 88 min on 16 vCPUs (AMD EPYC).", "Together these used 26 vCPU-hours."]}}